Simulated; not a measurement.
{"formula": "Zr2Rh5Pt", "space_group": "Pbam", "property": "plasma frequency and Fermi velocity", "method": {"name": "r²SCAN", "program": "The DFT code and BoltzTraP2 26.3.1", "known_error": "In our tests on 28 metals, its plasma frequencies missed the measured ones by 13% in the median and were mostly too high, most of all in the magnets Fe and FeSn, at 1.7 and 2.6 times the measured."}, "notes": ["BoltzTraP2 interpolated the bands from 6936 irreducible k-points. The sums over the Fermi surface are at 300 K, without spin–orbit coupling. The plasma frequency is Drude's, unscreened. All electrons are taken to have one mean free path λ, which isn't calculated. Correlations that make electrons heavier are left out."], "values": {"plasma_frequency_eV": 5.27, "rms_fermi_velocity_1e5_m_per_s": 5.02, "resistivity_times_mean_free_path_1e-16_ohm_m2": 9.52, "lowest_plasma_frequency_eV": 5.02, "highest_plasma_frequency_eV": 5.62, "resistivity_times_mean_free_path_along_best_axis_1e-16_ohm_m2": 8.6, "resistivity_times_mean_free_path_along_worst_axis_1e-16_ohm_m2": 10.5}, "structure": {"cell": {"a": 5.562, "b": 11.133, "c": 3.959}, "sites": [["Zr", "4g", 0.2428, 0.1275, 0], ["Rh", "2b", 0, 0, 0.5], ["Rh", "4g", 0.2475, 0.3747, 0], ["Rh", "4h", 0.0044, 0.7505, 0.5], ["Pt", "2d", 0, 0.5, 0.5]], "relaxed_in": "r²SCAN", "starting_structure": "a guess, made by putting other elements into another crystal's structure, and relaxing or resizing it with learned potentials"}, "ground_state": {"method": "r²SCAN", "program": "dft", "energy_above_hull_meV_per_atom": 0, "magnetic_order": "none"}, "notes_on_the_results": {"notes": ["The plasma frequency is 5.62 eV along a, 5.15 along c and 5.02 along b, with a root mean square of 5.27. On their own k-mesh, these sums have 0.65 states per eV and atom at the Fermi level.", "The resistivity times λ is 8.60 × 10⁻¹⁶ Ω m² along a, 9.64 along c and 10.5 along b, with a harmonic mean of 9.52."]}, "run_times": {"this_property": ["r²SCAN single point with band energies, 25 runs (16 atoms, 180 k-points): from 17 s (bands at 378 k-points) to 94 s (bands at 631 k-points) on 16 vCPUs, summing to 20 min.", "BoltzTraP2, band interpolation and Boltzmann transport, 5 runs (16 atoms, 14 bands): from 6 s (64 irreducible k-points) to 60 s (2,580 irreducible k-points) on 4 vCPUs (AMD EPYC), summing to 96 s.", "BoltzTraP2, band interpolation and Boltzmann transport (16 atoms, 14 bands, 6,936 irreducible k-points): 3.2 min on 32 vCPUs (AMD EPYC).", "Together these used 7.1 vCPU-hours."]}}